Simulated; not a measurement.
{"material": "P4/mmm MnAl(001) on R-3m NaScO₂(10-14)", "family": "metals on semiconductors and insulators", "design": {"substrate": "NaScO2", "film": "MnAl", "fit": 1}, "method": "Our DFT code. r²SCAN+rVV10 with PAW at 480 eV and a dipole correction, on two stoichiometric slabs that meet at one interface, in vacuum. A metal's slab is about 12 Å thick, and another's about 18 to 22 Å, or less in the densest crystals. The learned potential PET-MAD, with D3, thins the strained film, relaxes each slab's far face, and searches the placings of a few stored endings. It moves a magnetic metal, and some other magnets, only as a whole, and those thin as a usual metal does. For up to three pairs of endings, DFT then relaxes up to 6 Å on each side of the interface, with the rest of the film rigid, and the same atoms of each slab alone. The values are those of the pair with the highest work of separation less the cost of its two cuts, which is the potential's less what the bare slabs gain in DFT. Band edges are the unstrained bulk crystals' in HSE06, plus spin–orbit shifts from r²SCAN in VASP where an element is as heavy as Cu (in a magnet, only with Se, Br, Te or I). They are lined up by the atoms' potentials in each slab's middle, and followed to the interface along any field there. Where a metal's carriers enter r²SCAN's own bands, they are read just behind the relaxed atoms. The crystals were relaxed once beforehand in VASP's r²SCAN+rVV10, and PET-MAD ranked their faces.", "check_against_measurements": {"summary": "The barriers were compared with published measurements on 249 pairs, whatever face was measured and with a pair's two barriers related by its measured gap, and were 0.45 eV off for electrons and 0.53 for holes (root mean square), with the largest misses on wide gaps. Their differences between two substrates under one metal beat predicting none, though for electrons only narrowly without the gaps of over 5 eV, but those between two metals on one substrate didn't: they were 0.44 eV off against 0.38, though 70% of those measured at 0.2 eV or more had the right sign. The works were compared with those of 62 pairs, mostly from liquid drops on ceramics or glass and then raised by 28% (the median by which the solid metals' calculated surface energies exceed their liquids' measured surface tensions), and were 0.76 J/m² too high on average, most of all on nitrides, SiC and diamond, and their differences were worse than predicting none (1.04 against 0.54 J/m²). The dipole is unchecked. Where two metals' barriers were calculated to differ by 0.65 eV or more, the measured difference was typically a third of that, so a ranking of metals is the calculation's, and may not hold in real contacts. The 25 electron barriers that were calculated at 0.6 eV or less, with 1.5 eV or more for holes, were 0.5 eV too low on average. About a fifth of the library was added after this comparison: most of its magnets, ordered alloys and semimetals, every crystal of over 24 atoms, and those with Pr, Nd or a noble gas. Eleven electron barriers with those metals, seven of them Cr's, were then 0.77 eV off, or 0.43 without Cr on BN, which was 2.2 eV too low. Three more were stopped unfinished.", "properties": {"electron barrier": {"bar": "missed, with an error in a change of substrate of 0.63 eV, against a bar of 0.40 and 1.31 for predicting no change", "least_change_taken_as_resolved": "0.65 eV"}, "hole barrier": {"bar": "missed, with an error in a change of substrate of 0.80 eV, against a bar of 0.40 and 1.71 for predicting no change", "least_change_taken_as_resolved": "0.8 eV"}}, "failed": {"a barrier's change between two metals on one substrate": "an error of 0.44 eV, against a bar of 0.40 and 0.38 for predicting no change", "work of separation": "an error in a change of 1.04 J/m², against a bar of 0.45 and 0.54 for predicting no change"}}, "known_limit": "Against measurements of liquid metals on crystals with a gap, this method's works of separation did worse than predicting no change. They are those of ideal, clean faces, and can be many times the measured ones, above all on diamond, SiC and nitrides. Our DFT code often warns that a k-mesh, which is shifted off Γ, lacks the crystal's symmetry. For 107 bulk crystals with that warning, the HSE06 gaps were within 0.1 eV of VASP's. Its effect on the slabs is untested.", "no_result": "The electrons did not reach self-consistency.", "run_times": ["structure search with the learned potential PET-MAD and D3 (104 atoms): 189 s on 16 vCPUs (AMD EPYC).", "r²SCAN+rVV10 potentials and edges of a bulk crystal in our DFT code (4 atoms): 4 s on 16 vCPUs (AMD EPYC).", "HSE06 band edges of a bulk crystal in our DFT code (4 atoms): 6 s on 16 vCPUs (AMD EPYC).", "a step, with no result: 11,919 s on 16 vCPUs (Intel Xeon).", "r²SCAN+rVV10 relaxation of a slab in our DFT code, 4 runs (40 to 104 atoms): 24 to 1,470 s each on 16 vCPUs (AMD EPYC, Intel Xeon).", "r²SCAN+rVV10 single point of a slab in our DFT code, 3 runs (40 to 64 atoms): 42 to 82 s each on 16 vCPUs (Intel Xeon).", "r²SCAN+rVV10 relaxation of a slab in our DFT code (104 atoms): 7,281 s on 16 vCPUs (Intel Xeon).", "r²SCAN+rVV10 single point of a slab in our DFT code (104 atoms): 185 s on 60 vCPUs (Intel Xeon)."]}